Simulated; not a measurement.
{"formula": "Fr2KInF6", "space_group": "Fm-3m", "property": "electric field gradients and quadrupole couplings", "method": {"name": "r²SCAN", "program": "dft", "known_error": "In our tests on 74 crystals, 83 quadrupole couplings of various elements lay typically 10% from the measured ones, and within 25% four times in five, though small ones can be far off."}, "notes": ["The gradients are for atoms at rest. Vzz is the tensor's principal value of largest size.", "Spin–orbit coupling is left out, which can move the gradients at and beside In. In our tests it moved some heavy elements' by next to nothing, and Bi's in Bi₂Se₃ by over half.", "The remaining notes are on the crystal's structure and ground state.", "Nearly all the compounds of Fr from which the hull is built are copies of like elements' compounds, so a missing competing phase is likelier than usual.", "The gap of a halide in r²SCAN is typically 25 to 35% too narrow, by our tests.", "With spin–orbit coupling a gap in r²SCAN is usually too narrow, so it needn't be nearer the real one than the gap without."], "values": {"sites": {"Fr": {"Vzz_1e21_V_per_m2": 0.0}, "K": {"Vzz_1e21_V_per_m2": 0.0}, "In": {"Vzz_1e21_V_per_m2": 0.0}, "F": {"Vzz_1e21_V_per_m2": 6.8, "asymmetry": 0.0, "Vzz_axis": "along ⟨100⟩ (towards a neighbouring In)"}}}, "structure": {"cell": {"a": 9.341}, "sites": [["Fr", "8c", 0.25, 0.25, 0.25], ["K", "4a", 0, 0, 0], ["In", "4b", 0.5, 0.5, 0.5], ["F", "24e", 0.2766, 0, 0]], "relaxed_in": "r²SCAN", "starting_structure": "a guess, made by putting other elements into another crystal's structure, with its cell estimated from like compounds, by learned potentials and a fit to DFT's volumes"}, "ground_state": {"method": "r²SCAN", "program": "dft", "energy_above_hull_meV_per_atom": 0, "magnetic_order": "none"}, "notes_on_the_results": {"notes": ["Among the atoms of F, Vzz lies along 3 different directions.", "By Löwdin's projections, F's p orbital along the axis of Vzz holds 1.84 electrons, and the two across it 1.95 each on average. These counts move charge from anions to cations, so they compare only between sites with like neighbours, and to about 0.03 electron. In our tests an imbalance of under 0.2 electron followed the gradient poorly."]}, "run_times": {"this_property": ["r²SCAN single point with electric field gradients (10 atoms, 6×6×6 k-mesh): 15 s on 4 vCPUs (Intel Xeon).", "r²SCAN single point (10 atoms, 6×6×6 k-mesh): 19 s on 4 vCPUs (Intel Xeon).", "Together these used 2.3 vCPU-minutes."]}}